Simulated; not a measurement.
{"formula": "BaCa6O(AsO4)4", "space_group": "R-3m", "property": "effective masses", "method": {"name": "r²SCAN without spin–orbit coupling or phonons, as the bare bands' conductivity masses, averaged over each edge's carriers at 300 K", "program": "The DFT code and BoltzTraP2 26.3.1", "known_error": "We have no test on bands as narrow as its holes', whose masses depend strongly on the functional, and whose real carriers often hop as small polarons, while in our tests the electrons' masses of 12 semiconductors were 8% off HSE06's."}, "notes": ["A carrier's mass is the harmonic mean over directions.", "The distance to the next band is the least at one k-point, among the states within 0.1 eV of the edge.", "Values are capped at 50 mₑ. A heavier mass is only rough, and the interpolation's noise can make it far too light.", "Coordinates of k are in the reciprocal axes of the conventional cell.", "The remaining notes are on the crystal's structure and ground state.", "The gap in r²SCAN is typically 20 to 30% too narrow, by our tests."], "structure": {"cell": {"a": 7.249, "c": 25.952}, "sites": [["Ba", "3a", 0, 0, 0], ["Ca", "18h", 0.1535, 0.8465, 0.4373], ["As", "6c", 0, 0, 0.1343], ["As", "6c", 0, 0, 0.3171], ["O", "3b", 0, 0, 0.5], ["O", "6c", 0, 0, 0.1995], ["O", "6c", 0, 0, 0.383], ["O", "18h", 0.1252, 0.8748, 0.707], ["O", "18h", 0.1277, 0.8723, 0.116]], "relaxed_in": "r²SCAN", "starting_structure": "a guess, made by putting other elements into another crystal's structure, and relaxing or resizing it with learned potentials"}, "values": {"electron_mass_mₑ": 0.5, "electron_masses_by_direction_mₑ": {"in the ab plane": 0.52, "along c": 0.47}, "electron_density_of_states_mass_mₑ": 0.49, "effective_density_of_conduction_states_at_300_K_per_cm3": 8.6e+18, "conduction_bottom_at": "Γ", "distance_to_the_next_conduction_band_eV": 1.47, "hole_mass_mₑ": 13, "hole_masses_by_direction_mₑ": {"in the ab plane": 9.0, "along c": "over 50"}, "hole_density_of_states_mass_mₑ": 25, "effective_density_of_valence_states_at_300_K_per_cm3": 3.1e+21, "valence_top_at": "zone-boundary point k = (0.5, 0, 0.5)", "distance_to_the_next_valence_band_eV": 0.0}, "ground_state": {"method": "r²SCAN", "program": "dft", "energy_above_hull_meV_per_atom": 0, "magnetic_order": "none"}, "notes_on_the_results": {"notes": ["The valence band comes within 0.02 eV of its top at Γ too.", "Holes, whose edge lies at the zone-boundary point k = (0.5, 0, 0.5): 8.99 mₑ in the ab plane and 1200 along c, with a harmonic mean of 13.4. Their band comes within 0.02 eV of that edge at Γ, where the gap counts as direct. Their density-of-states mass, with all bands and valleys, is 24.9 mₑ. At the edge's own wavevector, the next band lies 0.20 eV lower. Among the states within 0.1 eV of the edge, that vertical distance falls to zero."]}, "run_times": {"this_property": ["r²SCAN single point with band energies, 5 runs (28 atoms, 25 k-points): from 12 s (bands at 28 k-points) to 86 s (bands at 320 k-points) on 16 vCPUs (AMD EPYC), summing to 3.1 min.", "r²SCAN single point with band energies (28 atoms, 25 k-points, bands at 1 k-point): 13 s on 4 vCPUs (AMD EPYC).", "BoltzTraP2, band interpolation and Boltzmann transport (28 atoms, 4 bands, 200 irreducible k-points): 3 s on 4 vCPUs (AMD EPYC).", "Together these used 50 vCPU-minutes."]}}